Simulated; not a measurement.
{"formula": "KAgPO4", "space_group": "Pna2_1", "property": "a calculation that gave no result", "of": {"calculation": "a fit to the energies of spin orders", "settings": {"transition": "Néel"}}, "method": {"name": "a fit to the energies of spin orders, for the crystal as relaxed in r²SCAN", "program": "The DFT code for the ground state"}, "notes": ["The remaining notes are on the crystal's structure and ground state.", "r²SCAN can choose the wrong magnetic order, or give one to a crystal that really has none."], "caution": "The crystal's structure or ground state is in some doubt; see the notes after the results.", "structure": {"cell": {"a": 8.574, "b": 8.916, "c": 5.517}, "sites": [["K", "4a", 0.0113, 0.2122, 0], ["Ag", "4a", 0.1632, 0.4484, 0.4494], ["P", "4a", 0.2306, 0.5486, 0.9712], ["O", "4a", 0.0691, 0.5284, 0.1152], ["O", "4a", 0.1512, 0.0363, 0.6799], ["O", "4a", 0.2331, 0.6928, 0.8273], ["O", "4a", 0.25, 0.4104, 0.8036]], "relaxed_in": "r²SCAN", "starting_structure": "a guess, made by putting other elements into another crystal's structure, and relaxing or resizing it with learned potentials"}, "ground_state": {"method": "r²SCAN", "program": "dft", "energy_above_hull_meV_per_atom": 11, "magnetic_order": "antiferromagnetic"}, "notes_on_the_results": {"notes": ["The calculation in r²SCAN gave no ordering temperature. The couplings were to be fitted to the energies of collinear orders. 15 runs were made, in cells of up to 56 atoms, of which 12 are left out, for moments that changed their sizes or directions. The k-meshes have 24 to 54 points. That leaves too few to fix the couplings, so there are no values. Spins that turn over or change size with their order don't follow a Heisenberg model.", "The remaining notes are on the crystal's structure and ground state.", "In r²SCAN, a gap as narrow as this crystal's is often half the real one, or less."]}, "run_times": {"this_calculation": ["r²SCAN single point, 27 runs (spin-polarised): from 14 s (28 atoms, 54 k-points) to 89 s (56 atoms, 24 k-points) on 16 vCPUs, summing to 20 min."]}}